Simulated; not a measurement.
{"reaction": "Hf(N(CH3)2)4 + SiCl4 → Hf(N(CH3)2)3Cl + SiCl3N(CH3)2", "what": "Exchange of ligands in the gas: N(CH3)2 on Hf changes places with Cl on the Si of SiCl4.", "about": "One reaction of two uncharged molecules in the gas. The first is a precursor for atomic layer or chemical vapour deposition, a fragment of one or the product of its earlier exchanges, and the other a co-reactant, etchant, by-product or radical that it may meet. Such reactions run where doses overlap, and are only analogues of those on a surface. The reaction was listed by rule, so the same pair may react faster in another way, and its molecules may never have been made. Each is taken as a monomer, though some, such as BH3 and many of Al's, dimerise. Formulas show which atoms are joined, and no multiple bonds.", "method": {"program": "PySCF 2.15.1, in Gaussian basis sets with density fitting. Elements beyond Kr have scalar-relativistic core potentials, and lighter ones no relativity.", "search": "The learned potential OrbMol-v2 searched each molecule's shapes, conformers and spins. It sought the path from random guesses with the bonds half made, and by drawing the free molecules together, and followed each saddle down on both sides. Isomers of one complex are taken to interconvert freely.", "structures": "The lowest few forms of each molecule and the lowest path's saddles were relaxed in ωB97X-D3(BJ), in def2-TZVP with def2-SVP on C and H. So were that path's intermediates, and the reactants' complex and the deepest one where the potential binds them by over 34 kJ/mol, in one whole spin. That functional also gave the harmonic vibrations (by finite differences), the dipoles, the Mayer bond orders and the Hirshfeld charges, whose free atoms are spherical, spin-restricted Hartree–Fock ones.", "energies": "Single points on those structures in def2-TZVPD, with no counterpoise correction. ωB97M-V is the main method, and each molecule has the spin that is lowest in it. Open shells are unrestricted, and so is a singlet saddle, pair's complex or molecule with a partly filled d shell, where ωB97X-D3(BJ) finds that lower. Those states were tested for stability only in that functional, from which the others start. The d⁰ molecules of Cr, Ru and Os were tested too, unless a doubt says otherwise, but are taken as open shells only where all four functionals prefer that by 8 kJ/mol or more, since exact exchange favours it. Other singlet molecules are restricted and untested. r²SCAN has no exact exchange, and usually puts barriers too low. Spin–orbit coupling is left out, but for the levels of free O, OH and halogen atoms, which are from separate first-order PBE0 runs in our DFT code.", "thermal_terms": "Ideal gases at 1 bar, of rigid rotors with unscaled harmonic vibrations, each in one conformer. The entropy of modes under about 100 cm⁻¹ is damped by Grimme's formula. All the methods share these terms.", "rates": "Transition-state theory from the free reactants over each saddle, with Eckart's tunnelling. That is in series with their meeting, as hard spheres 5 Å across, and with the products' parting, by detailed balance with such a meeting (or for a single product, with its falling apart at kT/h). They're forward rates, in the limit of high pressure, with any complex in a steady state. An error of 10 kJ/mol changes one eightfold at 300 °C. The shared entropies' error can be tenfold too, and isn't in the spread."}, "known_errors": ["Against measurements on small molecules, ωB97M-V missed three of our five marks. Its reaction enthalpies are off by 7 kJ/mol on average (8%) in 27 cases with no transition metal, which passed, and by 20 (24%) in 14 with one, which missed. Its 16 rates of abstraction are off threefold on average, which passed. Its 12 other rates are off twentyfold, and their changes between like cases by 106%, which missed. The worst are its only two of transition metals: Ti(NMe2)4 with NH3 is ten million times too slow, for no known reason, and Fe(CO)4 with H2, which changes spin, 20,000 times too fast. Its 20 activation energies are off by 7 kJ/mol (42%), which missed. In that order CCSD(T), which lacks that Ti case, is off by 6%, 16%, elevenfold, eightfold and 21%. Four more cases have no calculated rate. Nearly all the rates are of silanes and germanes, and none is of Mo, W, Ru, Rh or Ir, nor of an exchange between centres, a silylation, an addition to an oxo or a transfer of O.", "In 47 random cases with a rate, most of them small, a separate search from other random starts gave one over ten times higher in 1 (2%), by 300,000 times, and over ten times lower in 2.", "DFT refines only the potential's lowest saddle for a stage, unless that fails. "], "molecules": {"Hf(N(CH3)2)4": {"spin": "singlet", "reacting_bonds": ["Hf–N 2.05 Å, order 1.04"], "charges_e": ["Hf +0.70"], "dipole_D": 0.01, "symmetry_number": 2}, "SiCl4": {"spin": "singlet", "reacting_bonds": ["Si–Cl 2.02 Å, order 1.25"], "charges_e": ["Si +0.34"], "dipole_D": 0.01, "symmetry_number": 12}, "Hf(N(CH3)2)3Cl": {"spin": "singlet", "reacting_bonds": ["Hf–Cl 2.41 Å, order 1.01"], "charges_e": ["Hf +0.65"], "dipole_D": 3.08, "symmetry_number": 3}, "SiCl3N(CH3)2": {"spin": "singlet", "reacting_bonds": ["Si–N 1.68 Å, order 1.27"], "charges_e": ["Si +0.38"], "dipole_D": 2.63, "symmetry_number": 1}}, "reaction_enthalpy_at_298_K_kJ_mol": {"ωB97M-V": -108.1, "PW6B95-D3(BJ)": -108.7, "PBE0-D3(BJ)": -106.8, "r²SCAN-D4": -107.6, "range": "1.9 kJ/mol, 2% of their mean size", "signs": "agree"}, "of_which_zero_point_kJ_mol": 6.5, "reaction_entropy_at_298_K_J_mol_K": 15.3, "ωB97M-V_reaction_free_energy_at_1_bar_kJ_mol": {"100 °C": -113.9, "200 °C": -115.7, "300 °C": -117.4, "400 °C": -119.2}, "paths": [{"whole_spin": "singlet", "tries": 336, "path": "The lowest that one search found. A lower one may exist.", "another_search": "Those tries were in two searches, and the other's path is 4.0 powers of ten slower at 300 °C in ωB97M-V.", "stages": [{"saddle_between": "the reactants' complex and the products' complex, by descents on the potential, whose saddle is like this one", "imaginary_mode_cm-1": "44i", "enthalpy_over_the_free_reactants_at_298_K_kJ_mol": {"ωB97M-V": -57.6, "PW6B95-D3(BJ)": -66.6, "PBE0-D3(BJ)": -49.8, "r²SCAN-D4": -43.4, "range": "23.2 kJ/mol, 43% of their mean size", "signs": "agree"}, "of_which_zero_point_kJ_mol": 15.9, "entropy_at_298_K_J_mol_K": -236.2, "parting": ["Hf–N 2.37 Å, order 0.37", "Si–Cl 2.28 Å, order 0.76"], "forming": ["Hf–Cl 2.67 Å, order 0.40", "Si–N 1.85 Å, order 0.91"], "other_bonds_between_the_two": ["Hf–Cl 2.95 Å, order 0.26"], "charge_on_the_first_reactants_atoms_e": 0.06, "structure_Å": "Hf 0.00 0.00 0.00; C 1.56 1.80 2.20; H 0.81 1.44 2.91; H 2.56 1.49 2.58; H 1.54 2.91 2.22; N 1.32 1.28 0.88; C 2.31 1.71 -0.09; H 3.33 1.39 0.19; H 2.32 2.82 -0.20; H 2.09 1.29 -1.09; C -0.77 2.45 -1.63; H -0.18 2.83 -2.49; H -1.79 2.87 -1.70; H -0.31 2.86 -0.71; N -0.78 1.00 -1.59; C -1.37 0.44 -2.78; H -1.42 -0.66 -2.72; H -2.41 0.80 -2.94; H -0.79 0.69 -3.69; C 2.48 -1.77 -0.07; H 2.46 -2.83 0.26; H 2.60 -1.14 0.83; H 3.38 -1.63 -0.69; N 1.27 -1.40 -0.79; C 1.17 -2.13 -2.03; H 0.29 -1.83 -2.61; H 1.10 -3.23 -1.87; H 2.06 -1.96 -2.68; C -3.13 -1.00 -0.12; H -3.38 0.03 0.14; H -3.06 -1.08 -1.21; H -3.94 -1.67 0.23; N -1.84 -1.41 0.49; C -1.52 -2.76 -0.02; H -0.64 -3.16 0.49; H -1.29 -2.69 -1.09; H -2.36 -3.45 0.12; Cl -1.71 0.99 1.79; Si -1.83 -1.22 2.33; Cl 0.22 -1.53 2.51; Cl -2.83 -3.04 2.66; Cl -2.38 -0.54 4.24"}], "lowest_complexes_found": [{"what": "the reactants' complex", "enthalpy_over_the_free_reactants_at_298_K_kJ_mol": {"ωB97M-V": -58.6, "PW6B95-D3(BJ)": -68.8, "PBE0-D3(BJ)": -51.9, "r²SCAN-D4": -44.5, "range": "24.3 kJ/mol, 43% of their mean size", "signs": "agree"}, "entropy_at_298_K_J_mol_K": -224.7, "parting": ["Hf–N 2.33 Å, order 0.41", "Si–Cl 2.14 Å, order 0.94"], "forming": ["Hf–Cl 2.83 Å, order 0.29", "Si–N 1.88 Å, order 0.88"], "other_bonds_between_the_two": ["Hf–Cl 2.83 Å, order 0.29"], "charge_on_the_first_reactants_atoms_e": 0.04}]}], "rates": {"°C": [100, 200, 300, 400], "log10_rate_constant_cm3_per_molecule_and_s": {"ωB97M-V": [-10.6, -11.9, -12.8, -13.3], "PW6B95-D3(BJ)": [-9.8, -11.0, -12.0, -12.6], "PBE0-D3(BJ)": [-11.7, -12.8, -13.5, -13.9], "r²SCAN-D4": [-12.6, -13.5, -14.1, -14.4], "range": [2.8, 2.5, 2.1, 1.8]}, "ωB97M-V_log10_chance_per_collision": [-0.9, -2.3, -3.2, -3.8], "ωB97M-V_limited_at_300_°C_by": "a saddle", "ωB97M-V_tunnelling_factor_at_the_highest_saddle": [1.0, 1.0, 1.0, 1.0]}, "doubts": ["Some of these results are doubtful; see the notes after them."], "notes_on_the_results": {"doubts": ["Only one of the two searches found the lowest saddle, and it found no other near it. So this pair's saddles are easily missed, and a far lower one may exist.", "Its highest saddle lies below the free reactants in electronic energy, where transition-state theory overstates the rate. No barrier was sought on the way into the complex before it."]}, "run_times": ["search over shapes, conformers and spins, with the learned potential OrbMol-v2, 2 runs (29 to 37 atoms): 64 to 169 s each on 16 vCPUs (AMD EPYC, Intel Xeon).", "ωB97X-D3(BJ) relaxations and vibrations, and single points in four functionals, in PySCF, 2 runs (29 to 37 atoms): 2,570 to 4,979 s each on 16 vCPUs (AMD EPYC, Intel Xeon).", "search over shapes, conformers and spins, with the learned potential OrbMol-v2, 2 runs (5 to 13 atoms): 10 to 25 s each on 4 vCPUs (AMD EPYC, Intel Xeon).", "ωB97X-D3(BJ) relaxations and vibrations, and single points in four functionals, in PySCF, 2 runs (5 to 13 atoms): 105 to 510 s each on 8 vCPUs (AMD EPYC).", "search for a reaction's path, with the learned potential OrbMol-v2, 2 runs (42 atoms): 2,973 to 6,290 s each on 16 vCPUs (AMD EPYC).", "ωB97X-D3(BJ) saddle search and vibrations, and single points in four functionals, in PySCF, 2 runs (42 atoms): 12,011 to 21,151 s each on 32 vCPUs (AMD EPYC).", "ωB97X-D3(BJ) relaxation of a complex, its vibrations, and single points in four functionals, in PySCF, 2 runs (42 atoms): 15,904 to 19,578 s each on 32 vCPUs (AMD EPYC)."]}